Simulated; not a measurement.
{"material": "Pnma Ca₂Sn(101) on I4/m CsAgO(100)", "family": "junctions of semiconductors and insulators", "design": {"substrate": "CsAgO", "film": "Ca2Sn", "fit": 1}, "method": "One abrupt interface between two stoichiometric slabs in vacuum, at 0 K, with the film strained to the substrate. Indices are on the axes of each space group's standard setting. Each crystal was relaxed beforehand in r²SCAN+rVV10 in VASP. The learned potential PET-MAD ranked its faces and endings, and with D3 chose the arrangement, and but for magnetic metals and some other magnets set the film's thinning and inner displacements and each slab's far face, which DFT holds as they are. r²SCAN+rVV10 in our DFT code (PAW, 480 eV, dipole correction) relaxed up to 6 Å on each side of the interface, and the same atoms of each slab alone, for up to three pairs of endings. The values are those of the pair with the highest work of separation less the cost of its two cuts, which is the potential's less what the bare slabs gain in DFT. Band edges are those of the unstrained bulk crystals in HSE06, plus any spin–orbit shift, lined up by the atoms' potentials in each slab's middle, and followed to the interface along any field there. The spin–orbit shifts of CsAgO and Ca₂Sn are from r²SCAN in VASP. For Ca₂Sn, VASP's first run ended with a residual of over 0.02 in its density, so the shifts are a second's, which left the kinetic energy's density unmixed.", "check_against_measurements": {"summary": "The valence offsets were compared with published measurements on 103 pairs, whatever face was measured, and the conduction offsets on 40, many of them derived from measured gaps. They were 0.91 and 0.93 eV off (root mean square). Half of the valence offsets were within 0.38 eV, but 19 missed by over 1 eV, and the worst by 3.9 eV. Sorted afterwards, those with a face that is said to be made neutral by a partly filled plane, or with a warning of a field, did no better than predicting no change, and those with a gap of over 6 eV were about 1.2 eV off. The work and the dipole are unchecked. About a fifth of the library was added after this comparison: most of its magnets, ordered alloys and semimetals, every crystal of over 24 atoms, and those with Pr, Nd or a noble gas.", "properties": {"valence offset": {"bar": "missed, with a mean error in a change of 0.92 eV, against a bar of 0.35 and 1.76 for predicting no change", "least_change_taken_as_resolved": "0.95 eV"}, "conduction offset": {"bar": "missed, with a mean error in a change of 0.70 eV, against a bar of 0.35 and 1.42 for predicting no change", "least_change_taken_as_resolved": "0.95 eV"}}}, "known_limit": "Our DFT code often warns that a k-mesh, which is shifted off Γ, lacks the crystal's symmetry. For 107 bulk crystals with that warning, the HSE06 gaps were within 0.1 eV of VASP's. Its effect on the slabs is untested.", "warnings": ["Nothing tests how far the two crystals would react in time, or whether this interface could be grown. Other faces, endings or oxygen contents can give very different values."], "caution": "Some of these results are doubtful; see the notes after them.", "substrate": {"formula": "CsAgO", "space_group": "I4/m", "lattice_lengths_A": [10.12, 10.12, 6.149], "face": "(100)", "cells_in_the_ending": 1, "outer_planes_before_relaxing": "CsO, Ag₂ at 1.6 Å", "on_the_relaxed_bare_face": "each element's outermost atom lies at a depth of 0.0 Å for Cs, 0.4 Å for O and 1.9 Å for Ag", "hse06_gap_eV": 2.73, "r2scan_rvv10_gap_without_spin_orbit_coupling_eV": 1.8, "spin_orbit_coupling_included": true, "bare_ionisation_energy_eV": 3.74, "bare_electron_affinity_eV": 1.01}, "film": {"formula": "Ca2Sn", "space_group": "Pnma", "lattice_lengths_A": [7.907, 5.04, 9.531], "face": "(101)", "cells_in_the_ending": 1, "outer_planes_before_relaxing": "CaSn, Ca at 0.4 Å, Ca at 0.8 Å, Sn at 1.3 Å", "on_the_relaxed_bare_face": "each element's outermost atom lies at a depth of 0.0 Å for Ca and 0.2 Å for Sn", "note": "The lattice lengths are the unstrained crystal's, and the bare levels the strained film's.", "hse06_gap_eV": 0.38, "r2scan_rvv10_gap_without_spin_orbit_coupling_eV": 0.31, "spin_orbit_coupling_included": true, "bare_ionisation_energy_eV": 3.21, "bare_electron_affinity_eV": 2.83}, "fit": "2 cells of Ca₂Sn(101) on 2 of CsAgO(100), with [010] along [010], in 124.5 Å² and 192 atoms; the film is strained by +0.4% and −0.7% in the plane and +0.0% along its normal", "values": {"valence_offset_eV": 2.9, "conduction_offset_eV": 0.55, "work_of_separation_J_per_m2": 1.0, "shortest_distance_across_A": 2.09, "interface_dipole_eV": 2.37, "alignment": "a broken gap (type III), with the lower conduction edge in CsAgO and the higher valence edge in Ca₂Sn"}, "standard_errors": {"valence_offset_eV": 0.2, "conduction_offset_eV": 0.2, "interface_dipole_eV": 0.2}, "definitions": {"valence_offset_eV": "The film's valence edge less the substrate's.", "conduction_offset_eV": "The film's conduction edge less the substrate's.", "work_of_separation_J_per_m2": "The energy to part the interface into two relaxed slabs, with the film still strained.", "shortest_distance_across_A": "The shortest distance between an atom of the substrate and one of the film.", "interface_dipole_eV": "How far joining raises the film's levels against the substrate's, from where a common vacuum level puts them.", "standard_errors": "Rough allowances for tied endings, a field in a slab, charge in r²SCAN's bands or a semimetal's gap on the k-mesh. They aren't statistical, and leave out the method's own error."}, "search": ["the learned potential PET-MAD, with D3's dispersion, relaxed 32 placings, and has a work of separation of 1.07 J/m² for this one", "CsAgO ends, before relaxing and in one cell of its face, in CsO, Ag₂ at 1.6 Å", "Ca₂Sn ends, before relaxing and in one cell of its face, in CaSn, Ca at 0.4 Å, Ca at 0.8 Å, Sn at 1.3 Å"], "other_endings": [], "bonding": "shortest distance across 2.09 Å (Ca–O, the film's atom first); contacts within 1.17 times their covalent radii and 0.7 Å of both atoms' shortest: Ca–O 4.0 per nm² at 2.09–2.24 Å, Sn–Ag 3.2 per nm² at 2.84–2.96 Å, Ca–Ag 2.4 per nm² at 2.87–3.48 Å, Sn–Cs 0.8 per nm² at 3.54 Å, Ca–Cs 1.6 per nm² at 4.54–4.58 Å", "structure": {"cell_A": [[0.0, 10.12, 0.0], [-12.298, 0.0, 0.0], [0.0, 0.0, 57.6]], "symbols": "Cs O Ag Ag O Cs Cs O Ag Ag Cs O O Cs Ag Ag O Cs Cs O Ag Ag Cs O O Cs Ag Ag O Cs Cs O Ag Ag Cs O O Cs Ag Ag O Cs Cs O Ag Ag O Cs Cs O Ag Ag O Cs Cs O Ag Ag Cs O O Cs Ag Ag O Cs Cs O Ag Ag Cs O O Cs Ag Ag O Cs Cs O Ag Ag Cs O O Cs Ag Ag O Cs Cs O Ag Ag O Cs Sn Ca Ca Ca Sn Ca Ca Sn Ca Ca Ca Sn Sn Ca Ca Ca Sn Ca Ca Sn Ca Ca Ca Sn Sn Ca Ca Ca Sn Ca Ca Sn Ca Ca Ca Sn Sn Ca Ca Ca Sn Ca Ca Sn Ca Ca Ca Sn Sn Ca Ca Ca Sn Ca Ca Sn Ca Ca Ca Sn Sn Ca Ca Ca Sn Ca Ca Sn Ca Ca Ca Sn Sn Ca Ca Ca Sn Ca Ca Sn Ca Ca Ca Sn Sn Ca Ca Ca Sn Ca Ca Sn Ca Ca Ca Sn", "substrate_atoms": 96, "positions_from_the_learned_potential_A": [[-3.07, 5.05, 6.59], [-6.15, 5.06, 7.08], [-6.15, 6.53, 8.49], [-6.15, 3.6, 8.49], [-6.15, 7.93, 9.96], [-3.08, 8.15, 9.91], [-3.07, 1.96, 9.92], [-6.15, 2.19, 9.97], [-6.15, 6.51, 11.42], [-0.0, 3.62, 11.42], [-6.15, 10.12, 11.8], [-3.08, 10.11, 12.06], [-0.01, 5.06, 12.86], [-3.07, 5.07, 12.97], [-3.07, 1.44, 13.51], [-3.07, 8.67, 13.52], [-3.07, 2.89, 14.96], [-0.0, 3.06, 14.96], [-6.15, 7.06, 14.97], [-3.07, 7.23, 14.98], [-3.07, 1.45, 16.41], [-3.07, 8.68, 16.42], [-3.07, 5.05, 16.97], [-6.15, 5.05, 17.13], [-3.07, 0.01, 17.86], [-0.0, 0.01, 18.03], [-6.15, 6.5, 18.57], [-6.15, 3.61, 18.58], [-6.15, 7.95, 20.02], [-3.07, 8.12, 20.02], [-3.07, 2.0, 20.03], [-6.15, 2.17, 20.04], [-6.15, 6.51, 21.47], [-0.0, 3.62, 21.48], [-6.05, 10.11, 22.02], [-2.99, 9.94, 23.17], [-12.29, 5.08, 22.93], [-3.09, 5.0, 23.05], [-3.08, 1.5, 24.34], [-2.91, 8.27, 24.37], [-3.19, 3.18, 25.54], [-0.2, 3.3, 25.04], [-6.39, 6.71, 25.15], [-2.9, 6.54, 25.55], [-2.67, 2.23, 27.79], [-2.54, 7.49, 27.68], [-2.67, 9.92, 27.12], [-0.34, 10.08, 26.1], [-9.22, 5.05, 6.59], [-0.0, 5.06, 7.08], [-0.0, 6.53, 8.49], [-12.3, 3.6, 8.49], [-0.0, 7.93, 9.96], [-9.23, 8.15, 9.91], [-9.22, 1.96, 9.92], [-0.0, 2.19, 9.97], [-0.0, 6.51, 11.42], [-6.15, 3.62, 11.42], [-12.3, 10.12, 11.8], [-9.23, 10.11, 12.06], [-6.16, 5.06, 12.86], [-9.22, 5.07, 12.97], [-9.22, 1.44, 13.51], [-9.22, 8.67, 13.52], [-9.22, 2.89, 14.96], [-6.15, 3.06, 14.96], [-12.3, 7.06, 14.97], [-9.22, 7.23, 14.98], [-9.22, 1.45, 16.41], [-9.22, 8.68, 16.42], [-9.22, 5.05, 16.97], [0.0, 5.05, 17.13], [-9.22, 0.01, 17.86], [-6.15, 0.01, 18.03], [0.0, 6.5, 18.57], [0.0, 3.61, 18.58], [0.0, 7.95, 20.02], [-9.22, 8.12, 20.02], [-9.22, 2.0, 20.03], [0.0, 2.17, 20.04], [0.0, 6.51, 21.47], [-6.15, 3.62, 21.48], [-0.1, 10.09, 22.0], [-9.23, 0.07, 22.23], [-6.17, 5.05, 22.93], [-9.24, 5.24, 22.97], [-9.39, 1.62, 23.54], [-9.17, 8.87, 23.77], [-9.5, 3.19, 24.87], [-6.4, 3.05, 25.0], [-11.92, 6.72, 25.27], [-9.11, 7.54, 25.33], [-9.52, 1.92, 26.42], [-9.14, 9.03, 26.7], [-9.42, 0.53, 27.95], [-5.22, 9.92, 26.22], [-1.69, 9.79, 50.9], [-3.98, 2.2, 51.01], [-10.88, 9.79, 50.45], [-7.84, 2.2, 50.43], [-6.19, 9.79, 49.89], [-0.89, 2.21, 49.4], [-3.45, 9.79, 48.34], [-10.26, 2.2, 48.21], [-8.45, 9.79, 47.61], [-5.82, 2.21, 47.2], [-12.29, 9.79, 46.92], [-2.59, 2.2, 46.66], [-6.6, 9.8, 45.07], [-9.24, 2.2, 44.95], [-3.31, 9.79, 44.68], [-0.64, 2.21, 44.28], [-11.17, 9.8, 43.75], [-5.75, 2.21, 43.41], [-8.37, 9.8, 42.36], [-2.95, 2.21, 42.02], [-1.18, 9.8, 41.49], [-10.81, 2.23, 41.1], [-4.88, 9.8, 40.83], [-7.52, 2.21, 40.7], [-11.61, 9.8, 38.98], [-1.95, 2.2, 38.86], [-8.32, 9.79, 38.59], [-5.65, 2.21, 38.19], [-3.88, 9.8, 37.66], [-10.76, 2.21, 37.33], [-1.09, 9.8, 36.27], [-7.96, 2.21, 35.93], [-6.2, 9.8, 35.41], [-3.53, 2.23, 35.01], [-9.89, 9.8, 34.74], [-0.23, 2.21, 34.62], [-4.17, 9.79, 32.97], [-6.87, 2.24, 32.76], [-0.99, 9.84, 32.49], [-10.68, 2.22, 32.11], [-8.85, 9.79, 31.69], [-3.4, 2.38, 31.26], [-6.01, 9.79, 30.41], [-0.64, 2.18, 29.85], [-11.01, 9.93, 29.29], [-8.41, 2.05, 29.23], [-2.78, 9.87, 29.17], [-5.34, 2.23, 28.84], [-1.69, 4.73, 50.9], [-3.98, 7.26, 51.01], [-10.88, 4.73, 50.45], [-7.84, 7.26, 50.43], [-6.19, 4.73, 49.89], [-0.89, 7.27, 49.4], [-3.45, 4.73, 48.34], [-10.26, 7.26, 48.21], [-8.45, 4.73, 47.61], [-5.82, 7.27, 47.2], [-12.29, 4.73, 46.92], [-2.59, 7.26, 46.66], [-6.6, 4.74, 45.07], [-9.24, 7.26, 44.95], [-3.31, 4.73, 44.68], [-0.64, 7.27, 44.28], [-11.17, 4.74, 43.75], [-5.75, 7.27, 43.41], [-8.37, 4.74, 42.36], [-2.95, 7.27, 42.02], [-1.18, 4.74, 41.49], [-10.81, 7.29, 41.1], [-4.88, 4.74, 40.83], [-7.52, 7.27, 40.7], [-11.61, 4.74, 38.98], [-1.95, 7.26, 38.86], [-8.32, 4.73, 38.59], [-5.65, 7.27, 38.19], [-3.88, 4.74, 37.66], [-10.76, 7.27, 37.33], [-1.09, 4.74, 36.27], [-7.96, 7.27, 35.93], [-6.2, 4.74, 35.41], [-3.53, 7.29, 35.01], [-9.89, 4.74, 34.74], [-0.23, 7.27, 34.62], [-4.26, 4.78, 33.05], [-6.85, 7.25, 32.77], [-0.98, 4.7, 32.52], [-10.73, 7.29, 32.04], [-8.93, 4.75, 31.46], [-3.29, 7.11, 31.17], [-5.96, 4.77, 30.29], [-0.51, 7.37, 29.64], [-11.38, 4.69, 29.26], [-8.4, 7.27, 29.23], [-3.47, 4.88, 26.88], [-5.3, 7.3, 28.78]], "relaxed_positions_A": [[-3.07, 5.05, 6.59], [-6.15, 5.06, 7.08], [-6.15, 6.53, 8.49], [-6.15, 3.6, 8.49], [-6.15, 7.93, 9.96], [-3.08, 8.15, 9.91], [-3.07, 1.96, 9.92], [-6.15, 2.19, 9.97], [-6.15, 6.51, 11.42], [-0.0, 3.62, 11.42], [-6.15, 10.12, 11.8], [-3.08, 10.11, 12.06], [-0.01, 5.06, 12.86], [-3.07, 5.07, 12.97], [-3.07, 1.44, 13.51], [-3.07, 8.67, 13.52], [-3.07, 2.89, 14.96], [0.0, 3.06, 14.96], [-6.15, 7.06, 14.97], [-3.07, 7.23, 14.98], [-3.07, 1.45, 16.41], [-3.07, 8.68, 16.42], [-3.07, 5.05, 16.97], [-6.15, 5.05, 17.13], [-3.07, 0.01, 17.86], [0.0, 0.01, 18.03], [-6.15, 6.5, 18.57], [-6.15, 3.61, 18.58], [-6.15, 7.95, 20.02], [-3.07, 8.12, 20.02], [-3.07, 2.0, 20.03], [-6.15, 2.17, 20.04], [-6.15, 6.51, 21.47], [0.0, 3.62, 21.48], [-6.04, 10.1, 22.08], [-3.0, 9.96, 23.05], [-12.29, 5.08, 22.91], [-3.09, 5.0, 23.07], [-3.06, 1.53, 24.24], [-2.92, 8.28, 24.28], [-3.14, 3.21, 25.43], [-0.17, 3.31, 25.07], [-6.41, 6.78, 25.14], [-2.89, 6.56, 25.45], [-2.68, 2.24, 27.79], [-2.59, 7.51, 27.63], [-2.68, 9.93, 27.08], [-0.38, 10.09, 26.1], [-9.22, 5.05, 6.59], [-0.0, 5.06, 7.08], [-0.0, 6.53, 8.49], [-12.3, 3.6, 8.49], [-0.0, 7.93, 9.96], [-9.23, 8.15, 9.91], [-9.22, 1.96, 9.92], [-0.0, 2.19, 9.97], [-0.0, 6.51, 11.42], [-6.15, 3.62, 11.42], [-12.3, 10.12, 11.8], [-9.23, 10.11, 12.06], [-6.16, 5.06, 12.86], [-9.22, 5.07, 12.97], [-9.22, 1.44, 13.51], [-9.22, 8.67, 13.52], [-9.22, 2.89, 14.96], [-6.15, 3.06, 14.96], [-12.3, 7.06, 14.97], [-9.22, 7.23, 14.98], [-9.22, 1.45, 16.41], [-9.22, 8.68, 16.42], [-9.22, 5.05, 16.97], [0.0, 5.05, 17.13], [-9.22, 0.01, 17.86], [-6.15, 0.01, 18.03], [0.0, 6.5, 18.57], [0.0, 3.61, 18.58], [0.0, 7.95, 20.02], [-9.22, 8.12, 20.02], [-9.22, 2.0, 20.03], [0.0, 2.17, 20.04], [0.0, 6.51, 21.47], [-6.15, 3.62, 21.48], [-0.11, 10.09, 22.04], [-9.22, 0.04, 22.13], [-6.18, 5.06, 22.91], [-9.25, 5.27, 23.04], [-9.36, 1.59, 23.47], [-9.2, 8.85, 23.69], [-9.46, 3.14, 24.78], [-6.39, 3.1, 25.07], [-12.01, 6.75, 25.31], [-9.16, 7.51, 25.21], [-9.5, 1.85, 26.34], [-9.19, 9.0, 26.62], [-9.48, 0.5, 27.9], [-5.18, 9.95, 26.15], [-1.6, 9.79, 50.9], [-3.89, 2.2, 51.01], [-10.79, 9.79, 50.45], [-7.75, 2.2, 50.43], [-6.1, 9.79, 49.89], [-0.8, 2.2, 49.4], [-3.36, 9.79, 48.34], [-10.17, 2.2, 48.21], [-8.37, 9.79, 47.61], [-5.73, 2.2, 47.2], [-12.2, 9.79, 46.92], [-2.5, 2.2, 46.66], [-6.51, 9.8, 45.07], [-9.15, 2.19, 44.95], [-3.22, 9.78, 44.68], [-0.55, 2.2, 44.28], [-11.08, 9.79, 43.75], [-5.66, 2.21, 43.41], [-8.28, 9.8, 42.36], [-2.86, 2.2, 42.02], [-1.09, 9.8, 41.49], [-10.72, 2.22, 41.1], [-4.79, 9.8, 40.83], [-7.43, 2.2, 40.7], [-11.53, 9.8, 38.98], [-1.86, 2.19, 38.86], [-8.23, 9.78, 38.59], [-5.56, 2.2, 38.19], [-3.79, 9.79, 37.66], [-10.67, 2.21, 37.33], [-1.0, 9.8, 36.27], [-7.88, 2.2, 35.93], [-6.11, 9.8, 35.41], [-3.44, 2.22, 35.01], [-9.81, 9.8, 34.74], [-0.15, 2.2, 34.62], [-4.14, 9.78, 32.9], [-6.84, 2.25, 32.75], [-0.98, 9.85, 32.53], [-10.64, 2.23, 32.08], [-8.85, 9.77, 31.66], [-3.42, 2.41, 31.19], [-6.01, 9.78, 30.37], [-0.64, 2.19, 29.86], [-11.03, 9.94, 29.29], [-8.41, 1.97, 29.2], [-2.77, 9.87, 29.16], [-5.36, 2.2, 28.77], [-1.6, 4.73, 50.9], [-3.89, 7.26, 51.01], [-10.79, 4.73, 50.45], [-7.75, 7.26, 50.43], [-6.1, 4.73, 49.89], [-0.8, 7.26, 49.4], [-3.36, 4.73, 48.34], [-10.17, 7.26, 48.21], [-8.37, 4.73, 47.61], [-5.73, 7.26, 47.2], [-12.2, 4.73, 46.92], [-2.5, 7.26, 46.66], [-6.51, 4.74, 45.07], [-9.15, 7.26, 44.95], [-3.22, 4.72, 44.68], [-0.55, 7.26, 44.28], [-11.08, 4.73, 43.75], [-5.66, 7.27, 43.41], [-8.28, 4.74, 42.36], [-2.86, 7.26, 42.02], [-1.09, 4.74, 41.49], [-10.72, 7.28, 41.1], [-4.79, 4.74, 40.83], [-7.43, 7.26, 40.7], [-11.53, 4.74, 38.98], [-1.86, 7.26, 38.86], [-8.23, 4.72, 38.59], [-5.56, 7.26, 38.19], [-3.79, 4.73, 37.66], [-10.67, 7.27, 37.33], [-1.0, 4.74, 36.27], [-7.88, 7.26, 35.93], [-6.11, 4.74, 35.41], [-3.44, 7.28, 35.01], [-9.81, 4.74, 34.74], [-0.15, 7.26, 34.62], [-4.25, 4.78, 33.0], [-6.82, 7.23, 32.78], [-0.97, 4.68, 32.58], [-10.74, 7.27, 32.01], [-8.92, 4.75, 31.43], [-3.28, 7.06, 31.09], [-6.01, 4.76, 30.2], [-0.49, 7.36, 29.54], [-11.36, 4.68, 29.29], [-8.43, 7.32, 29.26], [-3.43, 4.89, 26.82], [-5.34, 7.3, 28.7]], "largest_force_eV_per_A": 0.025}, "notes_on_the_results": {"warnings": ["The slab of CsAgO carries a field, by which its levels are put 0.16 eV lower at the interface than in its middle. The values are less sure for that.", "In r²SCAN's narrower gaps the two crystals' bands overlap, so charge that passes between them may make the offsets too small.", "The joined cell has rearranged, moving an atom of Cs in CsAgO by 2.2 Å and an atom of Ca in Ca₂Sn by 2.1 Å, and another search could end elsewhere.", "The crystals have begun to react or mix, and the values include that. These atoms have lost at least half of their shortest bonds to their own crystal, and are bonded to the other: 1 Ca of Ca₂Sn (from Sn to O)."]}, "run_times": ["structure search with the learned potential PET-MAD and D3 (192 atoms): 587 s on 16 vCPUs (AMD EPYC).", "r²SCAN+rVV10 potentials and edges of a bulk crystal in our DFT code, 2 runs (12 atoms): 7 to 8 s each on 16 vCPUs (AMD EPYC).", "HSE06 band edges of a bulk crystal in our DFT code, 2 runs (12 atoms): 13 to 19 s each on 16 vCPUs (AMD EPYC).", "r²SCAN+rVV10 relaxation of a slab in our DFT code, 3 runs (96 to 192 atoms): 130 to 885 s each on 16 vCPUs (AMD EPYC, Intel Xeon).", "r²SCAN+rVV10 single point of a slab in our DFT code, 3 runs (96 to 192 atoms): 57 to 336 s each on 16 vCPUs (AMD EPYC).", "HSE06 band edges of CsAgO, at listed points and over the zone, in our DFT code (12 atoms): 21 s on 16 vCPUs (AMD EPYC).", "HSE06 band edges of Ca₂Sn, at listed points and over the zone, in our DFT code (12 atoms): 15 s on 16 vCPUs (AMD EPYC)."]}